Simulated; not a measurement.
{"formula": "Y3Rh4Sn4", "space_group": "Immm", "property": "orbital make-up of the electronic states", "method": {"name": "r²SCAN, with Löwdin's projections of the states", "program": "our DFT code", "known_error": "In our tests on 61 crystals, our DFT code and VASP agreed within 0.05 eV on a centre and 1 point on a share nine times in ten, but another choice of orbitals often changes a share by 10 to 60% of itself, and typically moves a centre by 0.1 eV, or by 0.3 for an early metal's d and 0.7 for a metal's p."}, "notes": ["Our DFT code projects the states on free atoms' orbitals, made orthogonal by Löwdin's method, and our own script averages over energy, so counts and shares are approximate.", "A shell's centre is the mean energy of the middle 80% of its filled states, over all its element's atoms, and its marks are the means around their 10% and 90% points. Its count includes its share of the bonds, so a formally empty shell has one too.", "Energies are from the Fermi level, and states are counted down to −12 eV, or −17 for Y 4d, Sn 5s and Sn 5p. A shell may have gaps between its marks, so its centre is a mean and needn't be a level. Weight in a distant band can pull a mark far out, and the centre too.", "Densities of states are of both spins, and are converged to about 5%, except beside narrow peaks and in dips. Those at the Fermi level are averaged over about 0.1 eV, so beside a steep edge they take in its tail.", "The rest of the states lies in shells that aren't named, such as most elements' outer s, or in no orbital, as between the atoms. Most metals' empty p shells aren't projected on, so their neighbours' counts and shares take in part of that weight.", "The d shell of Y is wide enough to take in part of the neighbours' states, so its weight in the filled states and at the Fermi level can be too high.", "These states are calculated without spin–orbit coupling, which would split Sn 5p."], "structure": {"cell": {"a": 3.832, "b": 4.599, "c": 26.834}, "sites": [["Y", "2a", 0, 0, 0], ["Y", "4j", 0.5, 0, 0.3542], ["Rh", "4i", 0, 0, 0.2571], ["Rh", "4j", 0.5, 0, 0.0962], ["Sn", "4i", 0, 0, 0.4474], ["Sn", "4j", 0.5, 0, 0.1928]], "relaxed_in": "r²SCAN", "starting_structure": "a guess, made by putting other elements into a known structure and scaling its cell"}, "values": {"filled_shells": {"Y 4d": {"electrons_per_atom": 2.0, "centre_eV": -2.35, "lower_mark_eV": -6.5, "upper_mark_eV": -0.4}, "Rh 4d": {"electrons_per_atom": 8.5, "centre_eV": -2.25, "lower_mark_eV": -3.9, "upper_mark_eV": -0.9}, "Sn 5s": {"electrons_per_atom": 1.3, "centre_eV": -8.04, "lower_mark_eV": -9.3, "upper_mark_eV": -4.1}, "Sn 5p": {"electrons_per_atom": 2.8, "centre_eV": -3.05, "lower_mark_eV": -5.1, "upper_mark_eV": -0.7}}, "states_at_the_fermi_level_per_eV_per_atom": 0.52, "mean_states_per_eV_per_atom_in_ranges_from_the_fermi_level": {"−1.5 to 0 eV": 0.77, "−0.3 to 0 eV": 0.56, "0 to 0.3 eV": 0.55, "0 to 1.5 eV": 0.53}, "shares_at_the_fermi_level_percent": {"Rh 4d": 33, "Y 4d": 31, "Sn 5p": 27, "Sn 5s": 2, "the rest": 7}, "states_at_the_fermi_level_per_eV_per_atom_of_its_element": {"Y 4d": 0.58, "Rh 4d": 0.48, "Sn 5s": 0.025, "Sn 5p": 0.39}}, "ground_state": {"method": "r²SCAN", "program": "our DFT code", "energy_above_hull_meV_per_atom": 147, "magnetic_order": "none"}, "notes_on_the_results": {"notes": ["Within 1.5 eV of the Fermi level the density of states, per eV and atom and averaged over about 0.1 eV, is highest (1.14) at the lower end of that range. Within 1.5 eV of the Fermi level it is lowest (0.49) at +0.50 eV."]}, "run_times": {"this_property": ["Our DFT code, r²SCAN single point with density of states (11 atoms, 9×9×9 k-mesh, 17×17×17 k-mesh for the density of states): 3.2 min on 16 vCPUs (Intel Xeon)."]}}